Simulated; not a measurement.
{"formula": "Sc2MgRh3", "space_group": "P-3m1", "property": "plasma frequency and Fermi velocity", "method": {"name": "r²SCAN", "program": "The DFT code and BoltzTraP2 26.3.1", "known_error": "In our tests on 28 metals, its plasma frequencies missed the measured ones by 13% in the median and were mostly too high, most of all in the magnets Fe and FeSn, at 1.7 and 2.6 times the measured."}, "notes": ["BoltzTraP2 interpolated the bands from 606 irreducible k-points. The sums over the Fermi surface are at 300 K, without spin–orbit coupling. The plasma frequency is Drude's, unscreened. All electrons are taken to have one mean free path λ, which isn't calculated. Correlations that make electrons heavier are left out."], "caution": "The crystal's structure or ground state is in some doubt; see the notes after the results.", "values": {"plasma_frequency_eV": 4.99, "rms_fermi_velocity_1e5_m_per_s": 7.65, "resistivity_times_mean_free_path_1e-16_ohm_m2": 15.7, "lowest_plasma_frequency_eV": 4.92, "highest_plasma_frequency_eV": 5.02, "resistivity_times_mean_free_path_along_best_axis_1e-16_ohm_m2": 15.5, "resistivity_times_mean_free_path_along_worst_axis_1e-16_ohm_m2": 16.0}, "structure": {"cell": {"a": 4.491, "c": 5.459}, "sites": [["Sc", "2d", "1/3", "2/3", 0.3217], ["Mg", "1a", 0, 0, 0], ["Rh", "1b", 0, 0, 0.5], ["Rh", "2d", "1/3", "2/3", 0.8273]], "relaxed_in": "r²SCAN", "starting_structure": "a guess, made by putting other elements into another crystal's structure, and relaxing or resizing it with learned potentials"}, "ground_state": {"method": "r²SCAN", "program": "dft", "energy_above_hull_meV_per_atom": 0, "magnetic_order": "none"}, "notes_on_the_results": {"notes": ["The plasma frequency is 5.02 eV in the ab plane and 4.92 along c, with a root mean square of 4.99. On their own k-mesh, these sums have 0.26 states per eV and atom at the Fermi level.", "The resistivity times λ is 15.5 × 10⁻¹⁶ Ω m² in the ab plane and 16.0 along c, with a harmonic mean of 15.7.", "The remaining notes are on the crystal's structure and ground state.", "Learned potentials relaxed some other structures of this formula and put them higher, and DFT didn't calculate them, so one may still be lower."]}, "run_times": {"this_property": ["r²SCAN single point with band energies, 4 runs (6 atoms, 525 k-points): from 20 s (bands at 101 k-points) to 40 s (bands at 320 k-points) on 4 vCPUs (Intel Xeon), summing to 2.0 min.", "r²SCAN single point with band energies (6 atoms, 525 k-points, bands at 606 k-points): 10 s on 16 vCPUs (Intel Xeon).", "BoltzTraP2, band interpolation and Boltzmann transport, 3 runs (6 atoms): from 14 s (4 bands, 101 irreducible k-points) to 16 s (5 bands, 231 irreducible k-points) on 4 vCPUs (AMD EPYC), summing to 45 s.", "Together these used 14 vCPU-minutes."]}}